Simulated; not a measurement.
{"material": "Fm-3m RbH(110) on Pca2₁ HfO₂(110)", "family": "junctions of semiconductors and insulators", "design": {"substrate": "HfO2 Pca2_1", "film": "RbH", "fit": 1}, "method": "One abrupt interface between two stoichiometric slabs in vacuum, at 0 K, with the film strained to the substrate. Indices are on the axes of each space group's standard setting. Each crystal was relaxed beforehand in r²SCAN+rVV10 in VASP. The learned potential PET-MAD ranked its faces and endings, and with D3 chose the arrangement, and but for magnetic metals and some other magnets set the film's thinning and inner displacements and each slab's far face, which DFT holds as they are. r²SCAN+rVV10 in our DFT code (PAW, 480 eV, dipole correction) relaxed up to 6 Å on each side of the interface, and the same atoms of each slab alone, for up to three pairs of endings. The values are those of the pair with the highest work of separation less the cost of its two cuts, which is the potential's less what the bare slabs gain in DFT. Band edges are those of the unstrained bulk crystals in HSE06, plus any spin–orbit shift from r²SCAN in VASP, lined up by the atoms' potentials in each slab's middle, and followed to the interface along any field there.", "check_against_measurements": {"summary": "The valence offsets were compared with published measurements on 103 pairs, whatever face was measured, and the conduction offsets on 40, many of them derived from measured gaps. They were 0.91 and 0.93 eV off (root mean square). Half of the valence offsets were within 0.38 eV, but 19 missed by over 1 eV, and the worst by 3.9 eV. Sorted afterwards, those with a face that is said to be made neutral by a partly filled plane, or with a warning of a field, did no better than predicting no change, and those with a gap of over 6 eV were about 1.2 eV off. The work and the dipole are unchecked. About a fifth of the library was added after this comparison: most of its magnets, ordered alloys and semimetals, every crystal of over 24 atoms, and those with Pr, Nd or a noble gas.", "properties": {"valence offset": {"bar": "missed, with a mean error in a change of 0.92 eV, against a bar of 0.35 and 1.76 for predicting no change", "least_change_taken_as_resolved": "0.95 eV"}, "conduction offset": {"bar": "missed, with a mean error in a change of 0.70 eV, against a bar of 0.35 and 1.42 for predicting no change", "least_change_taken_as_resolved": "0.95 eV"}}}, "known_limit": "Our DFT code often warns that a k-mesh, which is shifted off Γ, lacks the crystal's symmetry. For 107 bulk crystals with that warning, the HSE06 gaps were within 0.1 eV of VASP's. Its effect on the slabs is untested.", "warnings": ["Nothing tests how far the two crystals would react in time, or whether this interface could be grown. Other faces, endings or oxygen contents can give very different values."], "caution": "Some of these results are doubtful; see the notes after them.", "substrate": {"formula": "HfO2", "space_group": "Pca2_1", "lattice_lengths_A": [5.223, 5.015, 5.037], "face": "(110)", "cells_in_the_ending": 1, "outer_planes_before_relaxing": "HfO₃, Hf at 0.4 Å, O at 0.9 Å, O at 1.3 Å", "on_the_relaxed_bare_face": "each element's outermost atom lies at a depth of 0.0 Å for O and 0.4 Å for Hf", "hse06_gap_eV": 6.04, "r2scan_rvv10_gap_without_spin_orbit_coupling_eV": 4.95, "spin_orbit_coupling_included": true, "bare_ionisation_energy_eV": 7.11, "bare_electron_affinity_eV": 1.07}, "film": {"formula": "RbH", "space_group": "Fm-3m", "lattice_lengths_A": [5.961, 5.961, 5.961], "face": "(110)", "cells_in_the_ending": 1, "outer_planes_before_relaxing": "RbH, RbH at 2.1 Å", "on_the_relaxed_bare_face": "each element's outermost atom lies at a depth of 0.0 Å for Rb and 0.2 Å for H", "note": "The lattice lengths are the unstrained crystal's, and the bare levels the strained film's.", "hse06_gap_eV": 3.9, "r2scan_rvv10_gap_without_spin_orbit_coupling_eV": 3.24, "spin_orbit_coupling_included": true, "bare_ionisation_energy_eV": 3.91, "bare_electron_affinity_eV": 0.01}, "fit": "3 cells of RbH(110) on 2 of HfO₂(110), with [1-1-2] along [1-10], in 72.9 Å² and 174 atoms; the film is strained by −0.8% and −2.4% in the plane and +1.0% along its normal", "values": {"valence_offset_eV": 1.6, "conduction_offset_eV": -0.54, "work_of_separation_J_per_m2": 1.32, "shortest_distance_across_A": 2.01, "interface_dipole_eV": -1.59, "alignment": "straddling (type I), with the lower conduction edge in RbH and the higher valence edge in RbH"}, "standard_errors": {}, "definitions": {"valence_offset_eV": "The film's valence edge less the substrate's.", "conduction_offset_eV": "The film's conduction edge less the substrate's.", "work_of_separation_J_per_m2": "The energy to part the interface into two relaxed slabs, with the film still strained.", "shortest_distance_across_A": "The shortest distance between an atom of the substrate and one of the film.", "interface_dipole_eV": "How far joining raises the film's levels against the substrate's, from where a common vacuum level puts them."}, "search": ["the learned potential PET-MAD, with D3's dispersion, relaxed 32 placings of 2 pairs of endings, and has a work of separation of 1.36 J/m² for this one", "HfO₂ ends, before relaxing and in one cell of its face, in HfO₃, Hf at 0.4 Å, O at 0.9 Å, O at 1.3 Å", "RbH ends, before relaxing and in one cell of its face, in RbH, RbH at 2.1 Å"], "other_endings": ["in the same DFT with HfO₂ ending in O, Hf₂O at 0.6 Å, O₂ at 0.9 Å, HfO₃ at 2.4 Å, which ranks 0.48 J/m² behind: valence offset +2.31 eV, conduction offset +0.17 eV, dipole −0.95 eV and work of separation 0.97 J/m², with a bare ionisation energy of 7.18 eV for HfO₂ and H–Hf nearest across (its joined cell's furthest atom, of Rb, moved 1.70 Å; less sure, for a rearranged joined cell)"], "bonding": "shortest distance across 2.01 Å (H–Hf, the film's atom first); contacts within 1.17 times their covalent radii and 0.7 Å of both atoms' shortest: H–Hf 4.1 per nm² at 2.01–2.05 Å, Rb–O 13.7 per nm² at 2.62–3.15 Å", "structure": {"cell_A": [[0.0, 7.24, 0.0], [-10.074, 0.0, 0.0], [0.0, 0.0, 50.4]], "symbols": "O O O Hf Hf O O Hf Hf O O O O O O Hf Hf O O Hf Hf O O O O O O Hf Hf O O Hf Hf O O O O O O Hf Hf O O Hf Hf O O O O O O Hf Hf O O Hf Hf O O O O O O Hf Hf O O Hf Hf O O O O O O Hf Hf O O Hf Hf O O O O O O Hf Hf O O Hf Hf O O O O O O Hf Hf O O Hf Hf O O O O O O Hf Hf O O Hf Hf O O O Rb H Rb H Rb H Rb H Rb H Rb H Rb H Rb H Rb H Rb H Rb H Rb H Rb H Rb H Rb H Rb H Rb H Rb H Rb H Rb H Rb H Rb H Rb H Rb H Rb H Rb H Rb H", "substrate_atoms": 120, "positions_from_the_learned_potential_A": [[-3.82, 3.31, 7.37], [-1.64, 0.47, 7.4], [-1.22, 3.24, 7.55], [-5.0, 4.9, 7.81], [-5.1, 1.58, 7.85], [-4.19, 6.81, 7.89], [-1.77, 5.32, 8.71], [-2.51, 3.36, 9.12], [-2.5, 7.16, 9.15], [-3.76, 1.67, 9.47], [-4.29, 4.51, 9.57], [-1.22, 1.63, 9.58], [-3.78, 6.79, 10.95], [-1.81, 3.94, 11.0], [-1.26, 6.7, 11.09], [-5.02, 1.24, 11.26], [-5.06, 5.04, 11.41], [-4.33, 3.07, 11.86], [-1.82, 1.58, 12.3], [-2.52, 6.87, 12.81], [-2.52, 3.38, 12.93], [-3.78, 5.2, 13.08], [-4.34, 0.69, 13.16], [-1.26, 5.09, 13.19], [-3.78, 3.04, 14.6], [-1.82, 0.19, 14.63], [-1.26, 2.92, 14.71], [-5.03, 4.74, 14.85], [-5.03, 1.25, 14.98], [-4.34, 6.54, 15.49], [-1.82, 5.05, 15.92], [-2.52, 3.11, 16.42], [-2.52, 6.85, 16.55], [-3.78, 1.43, 16.7], [-4.34, 4.16, 16.77], [-1.26, 1.32, 16.81], [-3.78, 6.51, 18.21], [-1.82, 3.67, 18.25], [-1.26, 6.39, 18.32], [-5.03, 0.98, 18.47], [-5.03, 4.72, 18.6], [-4.34, 2.78, 19.09], [-1.8, 1.29, 19.57], [-2.53, 6.56, 20.01], [-2.52, 3.09, 20.16], [-3.78, 4.91, 20.33], [-4.32, 0.41, 20.42], [-1.26, 4.78, 20.47], [-3.77, 2.75, 21.82], [-1.78, 7.06, 21.83], [-1.27, 2.66, 21.98], [-5.02, 4.43, 22.19], [-5.05, 1.0, 22.24], [-4.37, 6.26, 22.77], [-1.71, 4.79, 23.47], [-2.55, 2.8, 23.68], [-2.58, 6.69, 23.67], [-3.77, 1.14, 23.83], [-4.26, 3.81, 24.03], [-1.29, 0.99, 24.03], [-8.86, 3.31, 7.37], [-6.67, 0.47, 7.4], [-6.25, 3.24, 7.55], [-10.04, 4.9, 7.81], [-0.06, 1.58, 7.85], [-9.23, 6.81, 7.89], [-6.81, 5.32, 8.71], [-7.55, 3.36, 9.12], [-7.53, 7.16, 9.15], [-8.8, 1.67, 9.47], [-9.32, 4.51, 9.57], [-6.26, 1.63, 9.58], [-8.82, 6.79, 10.95], [-6.85, 3.94, 11.0], [-6.3, 6.7, 11.09], [-10.05, 1.24, 11.26], [-0.02, 5.04, 11.41], [-9.37, 3.07, 11.86], [-6.86, 1.58, 12.3], [-7.55, 6.87, 12.81], [-7.55, 3.38, 12.93], [-8.81, 5.2, 13.08], [-9.38, 0.69, 13.16], [-6.29, 5.09, 13.19], [-8.81, 3.04, 14.6], [-6.86, 0.19, 14.63], [-6.29, 2.92, 14.71], [-10.07, 4.74, 14.85], [-10.07, 1.25, 14.98], [-9.38, 6.54, 15.49], [-6.86, 5.05, 15.92], [-7.55, 3.11, 16.42], [-7.55, 6.85, 16.55], [-8.81, 1.43, 16.7], [-9.38, 4.16, 16.77], [-6.29, 1.32, 16.81], [-8.81, 6.51, 18.21], [-6.86, 3.67, 18.25], [-6.29, 6.39, 18.32], [-10.07, 0.98, 18.47], [-10.07, 4.72, 18.6], [-9.37, 2.78, 19.08], [-6.85, 1.28, 19.55], [-7.56, 6.57, 20.02], [-7.55, 3.11, 20.12], [-8.82, 4.91, 20.33], [-9.36, 0.4, 20.41], [-6.3, 4.81, 20.46], [-8.81, 2.75, 21.79], [-6.81, 7.1, 21.85], [-6.3, 2.68, 21.87], [-0.02, 4.43, 22.2], [-0.06, 0.96, 22.24], [-9.36, 6.22, 22.77], [-6.74, 4.74, 23.49], [-7.63, 2.78, 23.47], [-7.58, 6.67, 23.67], [-8.8, 1.12, 23.78], [-9.26, 3.78, 24.06], [-6.38, 1.13, 24.06], [-2.07, 5.84, 43.03], [-3.75, 1.01, 42.86], [-2.08, 2.22, 40.91], [-3.75, 4.63, 41.02], [-5.41, 3.42, 38.81], [-3.75, 1.0, 38.74], [-2.07, 2.22, 36.67], [-0.39, 7.04, 36.67], [-2.07, 5.84, 34.55], [-3.75, 1.01, 34.55], [-2.07, 2.22, 32.42], [-3.75, 4.63, 32.42], [-2.23, 5.75, 30.1], [-3.73, 1.03, 30.45], [-2.17, 1.97, 28.43], [-0.26, 6.98, 28.33], [-0.5, 5.16, 25.97], [-2.8, 6.5, 25.67], [-8.79, 1.01, 43.03], [-0.39, 3.42, 42.86], [-8.8, 4.64, 40.91], [-0.39, 7.04, 41.02], [-2.06, 5.84, 38.81], [-0.39, 3.42, 38.74], [-8.79, 4.63, 36.67], [-7.11, 2.22, 36.67], [-8.79, 1.01, 34.55], [-0.39, 3.42, 34.55], [-8.79, 4.63, 32.42], [-0.39, 7.04, 32.42], [-8.62, 1.08, 30.23], [-0.25, 3.47, 29.97], [-8.18, 5.09, 28.33], [-7.31, 2.53, 27.81], [-9.72, 1.59, 26.18], [-2.16, 2.92, 25.68], [-5.43, 3.42, 43.03], [-7.11, 5.83, 42.86], [-5.44, 7.05, 40.91], [-7.1, 2.22, 41.02], [-8.77, 1.01, 38.81], [-7.11, 5.83, 38.74], [-5.43, 7.04, 36.67], [-3.75, 4.63, 36.67], [-5.43, 3.42, 34.55], [-7.11, 5.84, 34.55], [-5.43, 7.04, 32.42], [-7.11, 2.22, 32.42], [-5.47, 3.36, 30.35], [-7.06, 5.82, 30.58], [-5.11, 5.25, 26.06], [-3.87, 4.13, 28.29], [-4.92, 1.75, 26.24], [-7.77, 6.36, 25.71]], "relaxed_positions_A": [[-3.82, 3.31, 7.37], [-1.64, 0.47, 7.4], [-1.22, 3.24, 7.55], [-5.0, 4.9, 7.81], [-5.1, 1.58, 7.85], [-4.19, 6.81, 7.89], [-1.77, 5.32, 8.71], [-2.51, 3.36, 9.12], [-2.5, 7.16, 9.15], [-3.76, 1.67, 9.47], [-4.29, 4.51, 9.57], [-1.22, 1.63, 9.58], [-3.78, 6.79, 10.95], [-1.81, 3.94, 11.0], [-1.26, 6.7, 11.09], [-5.02, 1.24, 11.26], [-5.06, 5.04, 11.41], [-4.33, 3.07, 11.86], [-1.82, 1.58, 12.3], [-2.52, 6.87, 12.81], [-2.52, 3.38, 12.93], [-3.78, 5.2, 13.08], [-4.34, 0.69, 13.16], [-1.26, 5.09, 13.19], [-3.78, 3.04, 14.6], [-1.82, 0.19, 14.63], [-1.26, 2.92, 14.71], [-5.03, 4.74, 14.85], [-5.03, 1.25, 14.98], [-4.34, 6.54, 15.49], [-1.82, 5.05, 15.92], [-2.52, 3.11, 16.42], [-2.52, 6.85, 16.55], [-3.78, 1.43, 16.7], [-4.34, 4.16, 16.77], [-1.26, 1.32, 16.81], [-3.78, 6.51, 18.21], [-1.82, 3.67, 18.25], [-1.26, 6.39, 18.32], [-5.03, 0.98, 18.47], [-5.03, 4.72, 18.6], [-4.35, 2.78, 19.09], [-1.81, 1.28, 19.55], [-2.53, 6.56, 20.01], [-2.52, 3.08, 20.17], [-3.78, 4.91, 20.32], [-4.33, 0.4, 20.41], [-1.26, 4.77, 20.46], [-3.78, 2.75, 21.8], [-1.78, 7.04, 21.82], [-1.28, 2.65, 21.97], [-5.03, 4.42, 22.19], [-5.06, 0.99, 22.24], [-4.38, 6.25, 22.77], [-1.72, 4.78, 23.45], [-2.56, 2.8, 23.68], [-2.59, 6.68, 23.67], [-3.76, 1.14, 23.82], [-4.28, 3.79, 24.02], [-1.29, 0.97, 24.03], [-8.86, 3.31, 7.37], [-6.67, 0.47, 7.4], [-6.25, 3.24, 7.55], [-10.04, 4.9, 7.81], [-0.06, 1.58, 7.85], [-9.23, 6.81, 7.89], [-6.81, 5.32, 8.71], [-7.55, 3.36, 9.12], [-7.53, 7.16, 9.15], [-8.8, 1.67, 9.47], [-9.32, 4.51, 9.57], [-6.26, 1.63, 9.58], [-8.82, 6.79, 10.95], [-6.85, 3.94, 11.0], [-6.3, 6.7, 11.09], [-10.05, 1.24, 11.26], [-0.02, 5.04, 11.41], [-9.37, 3.07, 11.86], [-6.86, 1.58, 12.3], [-7.55, 6.87, 12.81], [-7.55, 3.38, 12.93], [-8.81, 5.2, 13.08], [-9.38, 0.69, 13.16], [-6.29, 5.09, 13.19], [-8.81, 3.04, 14.6], [-6.86, 0.19, 14.63], [-6.29, 2.92, 14.71], [-10.07, 4.74, 14.85], [-10.07, 1.25, 14.98], [-9.38, 6.54, 15.49], [-6.86, 5.05, 15.92], [-7.55, 3.11, 16.42], [-7.55, 6.85, 16.55], [-8.81, 1.43, 16.7], [-9.38, 4.16, 16.77], [-6.29, 1.32, 16.81], [-8.81, 6.51, 18.21], [-6.86, 3.67, 18.25], [-6.29, 6.39, 18.32], [-10.07, 0.98, 18.47], [-10.07, 4.72, 18.6], [-9.38, 2.78, 19.08], [-6.86, 1.28, 19.53], [-7.56, 6.57, 20.02], [-7.55, 3.1, 20.13], [-8.82, 4.91, 20.32], [-9.37, 0.39, 20.41], [-6.3, 4.8, 20.45], [-8.82, 2.76, 21.79], [-6.81, 7.09, 21.84], [-6.31, 2.66, 21.88], [-0.02, 4.43, 22.2], [-0.06, 0.95, 22.24], [-9.36, 6.22, 22.78], [-6.76, 4.74, 23.46], [-7.63, 2.78, 23.49], [-7.59, 6.67, 23.67], [-8.8, 1.11, 23.77], [-9.29, 3.77, 24.05], [-6.37, 1.11, 24.05], [-2.03, 5.85, 43.07], [-3.71, 1.01, 42.9], [-2.04, 2.23, 40.95], [-3.71, 4.64, 41.06], [-5.37, 3.43, 38.85], [-3.71, 1.01, 38.78], [-2.03, 2.23, 36.72], [-0.35, 7.05, 36.72], [-2.03, 5.85, 34.59], [-3.71, 1.02, 34.59], [-2.03, 2.23, 32.46], [-3.71, 4.64, 32.46], [-2.19, 5.78, 30.18], [-3.72, 1.04, 30.44], [-2.13, 2.03, 28.46], [-0.27, 7.0, 28.34], [-0.52, 5.12, 26.0], [-2.83, 6.46, 25.66], [-8.75, 1.02, 43.07], [-0.35, 3.43, 42.9], [-8.76, 4.64, 40.95], [-0.35, 7.05, 41.06], [-2.02, 5.85, 38.85], [-0.35, 3.42, 38.78], [-8.75, 4.64, 36.72], [-7.07, 2.23, 36.72], [-8.75, 1.02, 34.59], [-0.35, 3.43, 34.59], [-8.75, 4.64, 32.46], [-0.35, 7.05, 32.46], [-8.64, 1.06, 30.3], [-0.21, 3.48, 30.02], [-8.25, 5.09, 28.4], [-7.28, 2.68, 27.49], [-9.73, 1.54, 26.19], [-2.2, 2.92, 25.67], [-5.39, 3.43, 43.07], [-7.07, 5.84, 42.9], [-5.4, 7.06, 40.95], [-7.06, 2.23, 41.06], [-8.73, 1.02, 38.85], [-7.07, 5.84, 38.78], [-5.39, 7.05, 36.72], [-3.71, 4.64, 36.72], [-5.39, 3.43, 34.59], [-7.07, 5.85, 34.59], [-5.39, 7.05, 32.46], [-7.07, 2.23, 32.46], [-5.44, 3.4, 30.4], [-7.04, 5.87, 30.59], [-5.16, 5.14, 26.09], [-3.83, 4.17, 28.32], [-4.9, 1.66, 26.25], [-7.78, 6.36, 25.69]], "largest_force_eV_per_A": 0.028}, "notes_on_the_results": {"warnings": ["The joined cell has rearranged, moving an atom of Rb in RbH by 2.9 Å, and another search could end elsewhere."]}, "run_times": ["structure search with the learned potential PET-MAD and D3 (174 atoms): 398 s on 16 vCPUs (Intel Xeon).", "r²SCAN+rVV10 potentials and edges of a bulk crystal in our DFT code, 2 runs (2 to 12 atoms): 5 to 10 s each on 16 vCPUs (AMD EPYC, Intel Xeon).", "HSE06 band edges of a bulk crystal in our DFT code, 2 runs (2 to 12 atoms): 5 to 11 s each on 16 vCPUs (AMD EPYC).", "r²SCAN+rVV10 relaxation of a slab in our DFT code, 5 runs (54 to 174 atoms): 39 to 1,928 s each on 16 vCPUs (AMD EPYC, Intel Xeon).", "r²SCAN+rVV10 single point of a slab in our DFT code, 5 runs (54 to 174 atoms): 32 to 246 s each on 16 vCPUs (AMD EPYC, Intel Xeon)."]}